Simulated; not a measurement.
{"formula": "MoNi6Au", "space_group": "P4/mmm", "property": "magnetic ground state among collinear orders", "method": {"name": "r²SCAN", "program": "dft", "known_error": "On metals of V to Ni other than oxides and halides in our tests, it told rightly whether a magnet has a net moment or is an antiferromagnet in 82 of 96, made strong magnets' net moments 14% too large on average, and gave moments to 13 of 22 that have no magnetic order. Its competing phases and elements may have used any of our builds. Put on one zero, their energies agreed within 0.13 meV per atom in nine of ten, but about one magnetic run in fifty ended in another state."}, "notes": ["The moments are spins alone, and a site's is that within a sphere whose radius is about 0.4 of its atom's shortest bond.", "A label such as Ni2 counts that element's sites, in the structure's order.", "The values with spin–orbit coupling rest on a further run, with no atom moved and the spins started along c. All the others leave it out.", "Plain r²SCAN's moments in the antiferromagnetic metals that we tested were about right where the measured ones are large, but 1 to 2 μB too high where those are about 2 μB or less. Plain r²SCAN also gives moments, small or large, to many metals that have no magnetic order."], "caution": "Some of these results are doubtful; see the notes after them.", "structure": {"cell": {"a": 3.621, "c": 7.245}, "sites": [["Mo", "1a", 0, 0, 0], ["Ni", "1c", 0.5, 0.5, 0], ["Ni", "1d", 0.5, 0.5, 0.5], ["Ni", "4i", 0, 0.5, 0.2372], ["Au", "1b", 0, 0, 0.5]], "relaxed_in": "r²SCAN", "starting_structure": "a guess, made by putting other elements into a known structure and scaling its cell"}, "values": {"magnetic_order": "antiferromagnetic", "kind_of_order_is_decided_in_this_method": false, "net_moment_μB_per_formula_unit": 0.0, "site_moments_μB": {"Ni2": [0.26, -0.26], "Ni3": [0.04, -0.04]}, "with_spin_orbit": {"sizes_of_spin_moments_μB": {"Ni": {"from": 0.0, "to": 0.38}}}, "without_it_on_the_same_k_points": {"sizes_of_spin_moments_μB": {"Ni": {"from": 0.0, "to": 0.41}}}, "list_of_orders": [{"order": "the ground state's order (spins opposed in none of the Ni2–Ni2 pairs at 3.62 Å and 1/3 at 7.24 Å)", "energy_meV_per_magnetic_atom": -2.7}, {"order": "spins opposed in all of the Ni2–Ni2 pairs at 3.62 Å and none at 7.24 Å (0.5 μB on Ni)", "energy_meV_per_magnetic_atom": -1.8}, {"order": "parallel spins", "energy_meV_per_magnetic_atom": 0}, {"order": "spins opposed in all of the Ni2–Ni2 pairs at 3.62 Å and 1/3 at 7.24 Å", "energy_meV_per_magnetic_atom": 1.8}]}, "ground_state": {"method": "r²SCAN", "program": "dft", "energy_above_hull_meV_per_atom": 47}, "notes_on_the_results": {"notes": ["By their coarse meshes of k-points, the list's energies can be several meV off.", "The magnetic order is undecided, since the lowest states are too close to rank with confidence. The values are for one of them. Spins are parallel out to 5.12 Å, and opposed in 1/3 of the Ni2–Ni2 pairs at 7.24 Å and in half at 8.10 Å. The spins form alternating (001) layers, 7.2 Å apart. DFT often gives a metal weak moments that the real one lacks, so this one's may not be real.", "This is the lowest state found from eight collinear starts. The list's distances and energies, per magnetic atom, are from rougher runs with fewer k-points, on the structure relaxed from parallel spins. With the full k-points, and relaxed only where that promised a gain, this state lies 0.4 meV per magnetic atom below parallel spins. Relaxing this order promised next to no gain, so its structure is the one to which the parallel start relaxed. The list leaves out the state without moments, which lies at +9.7. The atoms that count as magnetic here are 1/6 of the Ni."]}}